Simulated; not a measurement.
{"formula": "Cs2Be3Se4", "space_group": "Ibam", "property": "band gap", "method": {"name": "HSE06, without phonons or spin–orbit coupling, but for the values that name the coupling", "program": "dft", "known_error": "In our tests on 150 semiconductors to which it gave 1 to 4 eV, HSE06 missed the measured gap by 0.3 eV on average, and was up to about 1 eV too narrow in ionic ones."}, "notes": ["In our tests on 16 gaps under 4 eV, HSE06 with the coupling was 0.2 eV narrower than measured on average, and it can be 1 eV narrower in an ionic crystal.", "Coordinates of k are in the reciprocal axes of the conventional cell."], "values": {"band_gap_eV": 3.54, "gap_type": "indirect", "valence_top_at": "Γ", "conduction_bottom_at": "zone-boundary point k = (0, 0, 1)", "least_direct_gap_eV": 3.63, "least_direct_gap_at": "zone-boundary point k = (0, 0, 1)", "band_gap_with_spin_orbit_eV": 3.44}, "structure": {"cell": {"a": 5.604, "b": 11.077, "c": 14.378}, "sites": [["Cs", "8j", 0.2353, 0.378, 0], ["Be", "4a", 0, 0, 0.25], ["Be", "8g", 0, 0.2641, 0.25], ["Se", "16k", 0.2251, 0.1322, 0.1654]], "relaxed_in": "r²SCAN", "starting_structure": "a guess, made by putting other elements into another crystal's structure, and relaxing or resizing it with learned potentials"}, "ground_state": {"method": "r²SCAN", "program": "dft", "energy_above_hull_meV_per_atom": 0, "band_gap_eV": 3.12, "magnetic_order": "none"}, "notes_on_the_results": {"notes": ["The gap with spin–orbit coupling is HSE06's, less the 0.10 eV that the coupling takes from the gap in r²SCAN on this structure."]}, "run_times": {"this_property": ["HSE06 single point with band energies (18 atoms, 16 k-points, bands at 5 k-points): 25 s on 16 vCPUs (Intel Xeon).", "r²SCAN+SOC single point with band energies (18 atoms, 24 k-points, with a search for the band edges over many further k-points): 28 s on 16 vCPUs (Intel Xeon).", "Together these used 14 vCPU-minutes.", "Of these, the runs added for a study of the band edges with spin–orbit coupling (methods run: r²SCAN+SOC) used 7.5 vCPU-minutes.", "A calculation may also rest on runs that weren't added for it."]}}